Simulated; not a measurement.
{"reaction": "YCl3 + AlI3 → YCl2I + AlClI2", "what": "Exchange of ligands in the gas: Cl on Y changes places with I on the Al of AlI3.", "about": "One reaction of two uncharged molecules in the gas. The first is a precursor for atomic layer or chemical vapour deposition, a fragment of one or the product of its earlier exchanges, and the other a co-reactant, etchant, by-product or radical that it may meet. Such reactions run where doses overlap, and are only analogues of those on a surface. The reaction was listed by rule, so the same pair may react faster in another way, and its molecules may never have been made. Each is taken as a monomer, though some, such as BH3 and many of Al's, dimerise. Formulas show which atoms are joined, and no multiple bonds.", "method": {"program": "PySCF 2.15.1, in Gaussian basis sets with density fitting. Elements beyond Kr have scalar-relativistic core potentials, and lighter ones no relativity.", "search": "The learned potential OrbMol-v2 searched each molecule's shapes, conformers and spins. It sought the path from random guesses with the bonds half made, and by drawing the free molecules together, and followed each saddle down on both sides. Isomers of one complex are taken to interconvert freely.", "structures": "The lowest few forms of each molecule and the lowest path's saddles were relaxed in ωB97X-D3(BJ), in def2-TZVP with def2-SVP on C and H. So were that path's intermediates, and the reactants' complex and the deepest one where the potential binds them by over 34 kJ/mol, in one whole spin. That functional also gave the harmonic vibrations (by finite differences), the dipoles, the Mayer bond orders and the Hirshfeld charges, whose free atoms are spherical, spin-restricted Hartree–Fock ones.", "energies": "Single points on those structures in def2-TZVPD, with no counterpoise correction. ωB97M-V is the main method, and each molecule has the spin that is lowest in it. Open shells are unrestricted, and so is a singlet saddle, pair's complex or molecule with a partly filled d shell, where ωB97X-D3(BJ) finds that lower. Those states were tested for stability only in that functional, from which the others start. The d⁰ molecules of Cr, Ru and Os were tested too, unless a doubt says otherwise, but are taken as open shells only where all four functionals prefer that by 8 kJ/mol or more, since exact exchange favours it. Other singlet molecules are restricted and untested. r²SCAN has no exact exchange, and usually puts barriers too low. Spin–orbit coupling is left out, but for the levels of free O, OH and halogen atoms, which are from separate first-order PBE0 runs in our DFT code.", "CCSD(T)": "On restricted Hartree–Fock orbitals with a frozen core, in def2-TZVPP, plus MP2's change on going to def2-QZVPP. It isn't extrapolated to a complete basis. Transition metals' outer s and p shells, and the d shells of Ga to Br and In to I, are correlated in these valence bases with no counterpoise correction, which overbinds their saddles and complexes (by up to 26 kJ/mol, or 39%, in a few tests in MP2).", "thermal_terms": "Ideal gases at 1 bar, of rigid rotors with unscaled harmonic vibrations, each in one conformer. The entropy of modes under about 100 cm⁻¹ is damped by Grimme's formula. All the methods share these terms.", "rates": "Transition-state theory from the free reactants over each saddle, with Eckart's tunnelling. That is in series with their meeting, as hard spheres 5 Å across, and with the products' parting, by detailed balance with such a meeting (or for a single product, with its falling apart at kT/h). They're forward rates, in the limit of high pressure, with any complex in a steady state. An error of 10 kJ/mol changes one eightfold at 300 °C. The shared entropies' error can be tenfold too, and isn't in the spread."}, "known_errors": ["Against measurements on small molecules, ωB97M-V missed three of our five marks. Its reaction enthalpies are off by 7 kJ/mol on average (8%) in 27 cases with no transition metal, which passed, and by 20 (24%) in 14 with one, which missed. Its 16 rates of abstraction are off threefold on average, which passed. Its 12 other rates are off twentyfold, and their changes between like cases by 106%, which missed. The worst are its only two of transition metals: Ti(NMe2)4 with NH3 is ten million times too slow, for no known reason, and Fe(CO)4 with H2, which changes spin, 20,000 times too fast. Its 20 activation energies are off by 7 kJ/mol (42%), which missed. In that order CCSD(T), which lacks that Ti case, is off by 6%, 16%, elevenfold, eightfold and 21%. Four more cases have no calculated rate. Nearly all the rates are of silanes and germanes, and none is of Mo, W, Ru, Rh or Ir, nor of an exchange between centres, a silylation, an addition to an oxo or a transfer of O.", "In 47 random cases with a rate, most of them small, a separate search from other random starts gave one over ten times higher in 1 (2%), by 300,000 times, and over ten times lower in 2.", "DFT refines only the potential's lowest saddle for a stage, unless that fails. "], "molecules": {"YCl3": {"spin": "singlet", "reacting_bonds": ["Y–Cl 2.43 Å, order 1.02"], "charges_e": ["Y +0.87"], "dipole_D": 0.06, "symmetry_number": 6}, "AlI3": {"spin": "singlet", "reacting_bonds": ["Al–I 2.43 Å, order 1.29"], "charges_e": ["Al +0.35"], "dipole_D": 0.01, "symmetry_number": 6}, "YCl2I": {"spin": "singlet", "reacting_bonds": ["Y–I 2.77 Å, order 1.07"], "charges_e": ["Y +0.80"], "dipole_D": 0.11, "symmetry_number": 2}, "AlClI2": {"spin": "singlet", "reacting_bonds": ["Al–Cl 2.07 Å, order 1.26"], "charges_e": ["Al +0.41"], "dipole_D": 0.55, "symmetry_number": 2}}, "reaction_enthalpy_at_298_K_kJ_mol": {"ωB97M-V": -2.7, "PW6B95-D3(BJ)": -0.8, "PBE0-D3(BJ)": -0.2, "r²SCAN-D4": -2.5, "CCSD(T)": -2.5, "range": "2.5 kJ/mol, of values near zero", "signs": "too near zero to tell"}, "of_which_zero_point_kJ_mol": 0.6, "reaction_entropy_at_298_K_J_mol_K": 18.2, "ωB97M-V_reaction_free_energy_at_1_bar_kJ_mol": {"100 °C": -9.6, "200 °C": -11.6, "300 °C": -13.6, "400 °C": -15.6}, "paths": [{"whole_spin": "singlet", "tries": 64, "path": "The lowest found. A lower one may exist.", "stages": [{"no_barrier": "On the potential the free reactants can fall together into an intermediate with both the old and the new bonds with no barrier. ωB97X-D3(BJ) single points at 25 places on that approach, from +1 to -225 kJ/mol over those molecules in their lowest spins, show none over 4 kJ/mol, though one between two of them wouldn't show, and that functional and basis tend to bind more than ωB97M-V does."}, {"no_barrier": "On the potential the free products can fall together into an intermediate with both the old and the new bonds with no barrier. ωB97X-D3(BJ) single points at 22 places on that approach, from +2 to -221 kJ/mol over those molecules in their lowest spins, show none over 4 kJ/mol, though one between two of them wouldn't show, and that functional and basis tend to bind more than ωB97M-V does."}], "lowest_complexes_found": [{"what": "the products' complex", "enthalpy_over_the_free_reactants_at_298_K_kJ_mol": {"ωB97M-V": -165.0, "PW6B95-D3(BJ)": -172.5, "PBE0-D3(BJ)": -164.0, "r²SCAN-D4": -158.1, "range": "14.4 kJ/mol, 9% of their mean size", "signs": "agree"}, "entropy_at_298_K_J_mol_K": -169.4, "parting": ["Y–Cl 2.83 Å, order 0.35", "Al–I 5.22 Å, order 0.00"], "forming": ["Y–I 2.76 Å, order 1.12", "Al–Cl 2.17 Å, order 0.93"], "other_bonds_between_the_two": ["Y–I 2.99 Å, order 0.58", "Cl–Al 2.20 Å, order 0.84"], "charge_on_the_first_reactants_atoms_e": 0.02}, {"what": "an intermediate with both the old and the new bonds", "enthalpy_over_the_free_reactants_at_298_K_kJ_mol": {"ωB97M-V": -158.8, "PW6B95-D3(BJ)": -169.0, "PBE0-D3(BJ)": -160.2, "r²SCAN-D4": -150.0, "range": "19.0 kJ/mol, 12% of their mean size", "signs": "agree"}, "entropy_at_298_K_J_mol_K": -174.3, "parting": ["Y–Cl 2.84 Å, order 0.33", "Al–I 2.56 Å, order 0.81"], "forming": ["Y–I 3.01 Å, order 0.53", "Al–Cl 2.17 Å, order 0.94"], "other_bonds_between_the_two": ["Y–I 3.01 Å, order 0.53"], "charge_on_the_first_reactants_atoms_e": -0.18}]}], "rates": {"no_saddle": "The methods enter only by the reaction's free energy, so their agreement says nothing of the rate's error.", "°C": [100, 200, 300, 400], "log10_rate_constant_cm3_per_molecule_and_s": {"ωB97M-V": [-9.7, -9.7, -9.6, -9.6], "PW6B95-D3(BJ)": [-9.8, -9.7, -9.7, -9.6], "PBE0-D3(BJ)": [-9.8, -9.7, -9.7, -9.6], "r²SCAN-D4": [-9.7, -9.7, -9.7, -9.6], "CCSD(T)": [-9.7, -9.7, -9.6, -9.6], "range": [0.1, 0.0, 0.1, 0.0]}, "ωB97M-V_log10_chance_per_collision": [0.0, 0.0, 0.0, 0.0], "ωB97M-V_limited_at_300_°C_by": "the reactants' meeting, so this is only a ceiling, and the need to line up can make the real rate far lower"}, "doubts": ["Some of these results are doubtful; see the notes after them."], "notes_on_the_results": {"doubts": ["At 100 °C and 1 bar a complex's free energy in ωB97M-V is 92 kJ/mol under both the free reactants' and the products'. So once collisions have cooled it the pair can be held there, and the products may come far more slowly than this rate, which counts only free reactants."]}, "run_times": ["search over shapes, conformers and spins, with the learned potential OrbMol-v2, 4 runs (4 atoms): 12 to 27 s each on 4 vCPUs (AMD EPYC).", "ωB97X-D3(BJ) relaxations and vibrations, and single points in four functionals, in PySCF, 4 runs (4 atoms): 78 to 127 s each on 8 vCPUs (AMD EPYC, Intel Xeon).", "search for a reaction's path, with the learned potential OrbMol-v2 (8 atoms): 97 s on 16 vCPUs (AMD EPYC).", "ωB97X-D3(BJ) single points along a path, in PySCF, 2 runs (8 atoms): 535 to 661 s each on 16 vCPUs (AMD EPYC).", "ωB97X-D3(BJ) relaxation of a complex, its vibrations, and single points in four functionals, in PySCF, 2 runs (8 atoms): 721 to 1,094 s each on 16 vCPUs (AMD EPYC).", "CCSD(T) in a triple-zeta basis, and MP2 in that and a quadruple-zeta one, in PySCF, 4 runs (4 atoms): 117 to 289 s each on 8 vCPUs (AMD EPYC, Intel Xeon)."]}